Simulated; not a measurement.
{"material": "P6₃/mmc La(0001) on I4/mmm Sr₄P₂O(001)", "family": "metals on semiconductors and insulators", "design": {"substrate": "Sr4P2O", "film": "La", "fit": 1}, "method": "One abrupt interface between two stoichiometric slabs in vacuum, at 0 K, with the film strained to the substrate. Indices are on the axes of each space group's standard setting. Each crystal was relaxed beforehand in r²SCAN+rVV10 in VASP. The learned potential PET-MAD ranked its faces and endings, and with D3 chose the arrangement, and but for magnetic metals and some other magnets set the film's thinning and inner displacements and each slab's far face, which DFT holds as they are. r²SCAN+rVV10 in our DFT code (PAW, 480 eV, dipole correction) relaxed up to 6 Å on each side of the interface, and the same atoms of each slab alone, for up to three pairs of endings. The values are those of the pair with the highest work of separation less the cost of its two cuts, which is the potential's less what the bare slabs gain in DFT. Band edges are those of the unstrained bulk crystals in HSE06, plus any spin–orbit shift from r²SCAN in VASP, lined up by the atoms' potentials in each slab's middle, and followed to the interface along any field there.", "check_against_measurements": {"summary": "The barriers were compared with published measurements on 249 pairs, whatever face was measured and with a pair's two barriers related by its measured gap, and were 0.45 eV off for electrons and 0.53 for holes (root mean square), with the largest misses on wide gaps. Their differences between two substrates under one metal beat predicting none, though for electrons only narrowly without the gaps of over 5 eV, but those between two metals on one substrate didn't: they were 0.44 eV off against 0.38, though 70% of those measured at 0.2 eV or more had the right sign. The works were compared with those of 62 pairs, mostly from liquid drops on ceramics or glass and then raised by 28% (the median by which the solid metals' calculated surface energies exceed their liquids' measured surface tensions), and were 0.76 J/m² too high on average, most of all on nitrides, SiC and diamond, and their differences were worse than predicting none (1.04 against 0.54 J/m²). The dipole is unchecked. Where two metals' barriers were calculated to differ by 0.65 eV or more, the measured difference was typically a third of that, so a ranking of metals is the calculation's, and may not hold in real contacts. The 25 electron barriers that were calculated at 0.6 eV or less, with 1.5 eV or more for holes, were 0.5 eV too low on average. About a fifth of the library was added after this comparison: most of its magnets, ordered alloys and semimetals, every crystal of over 24 atoms, and those with Pr, Nd or a noble gas. Eleven electron barriers with those metals, seven of them Cr's, were then 0.77 eV off, or 0.43 without Cr on BN, which was 2.2 eV too low. Three more were stopped unfinished.", "properties": {"electron barrier": {"bar": "missed, with an error in a change of substrate of 0.63 eV, against a bar of 0.40 and 1.31 for predicting no change", "least_change_taken_as_resolved": "0.65 eV"}, "hole barrier": {"bar": "missed, with an error in a change of substrate of 0.80 eV, against a bar of 0.40 and 1.71 for predicting no change", "least_change_taken_as_resolved": "0.8 eV"}}, "failed": {"a barrier's change between two metals on one substrate": "an error of 0.44 eV, against a bar of 0.40 and 0.38 for predicting no change", "work of separation": "an error in a change of 1.04 J/m², against a bar of 0.45 and 0.54 for predicting no change"}}, "known_limit": "Against measurements of liquid metals on crystals with a gap, this method's works of separation did worse than predicting no change. They are those of ideal, clean faces, and can be many times the measured ones, above all on diamond, SiC and nitrides. Our DFT code often warns that a k-mesh, which is shifted off Γ, lacks the crystal's symmetry. For 107 bulk crystals with that warning, the HSE06 gaps were within 0.1 eV of VASP's. Its effect on the slabs is untested.", "warnings": ["Nothing tests how far the two crystals would react in time, or whether this interface could be grown. Other faces, endings or oxygen contents can give very different values."], "caution": "Some of these results are doubtful; see the notes after them.", "substrate": {"formula": "Sr4P2O", "space_group": "I4/mmm", "lattice_lengths_A": [4.796, 4.796, 15.947], "face": "(001)", "cells_in_the_ending": 1, "outer_planes_before_relaxing": "Sr, P at 0.6 Å, Sr₂O at 2.8 Å", "on_the_relaxed_bare_face": "each element's outermost atom lies at a depth of 0.0 Å for Sr, 0.6 Å for P and 2.5 Å for O", "hse06_gap_eV": 1.91, "r2scan_rvv10_gap_without_spin_orbit_coupling_eV": 1.52, "spin_orbit_coupling_included": true, "bare_ionisation_energy_eV": 3.77, "bare_electron_affinity_eV": 1.86}, "film": {"formula": "La", "space_group": "P6_3/mmc", "lattice_lengths_A": [3.75, 3.75, 11.956], "face": "(0001)", "cells_in_the_ending": 1, "outer_planes_before_relaxing": "La, La at 3.0 Å", "note": "The lattice lengths are the unstrained crystal's, and the bare levels the strained film's.", "bare_work_function_eV": 3.33}, "fit": "9 cells of La(0001) on 5 of Sr₄P₂O(001), with [1-100] along [1-10], in 115.0 Å² and 141 atoms; the film is strained by +4.4% and +0.5% in the plane and −2.3% along its normal", "values": {"electron_barrier_eV": 0.13, "hole_barrier_eV": 1.78, "work_of_separation_J_per_m2": 0.97, "shortest_distance_across_A": 2.93, "interface_dipole_eV": 1.34}, "standard_errors": {"electron_barrier_eV": 0.2, "hole_barrier_eV": 0.2, "interface_dipole_eV": 0.2}, "definitions": {"electron_barrier_eV": "The substrate's conduction edge less the Fermi level.", "hole_barrier_eV": "The Fermi level less the substrate's valence edge.", "work_of_separation_J_per_m2": "The energy to part the interface into two relaxed slabs, with the film still strained.", "shortest_distance_across_A": "The shortest distance between an atom of the substrate and one of the film.", "interface_dipole_eV": "How far joining raises the film's levels against the substrate's, from where a common vacuum level puts them.", "standard_errors": "Rough allowances for tied endings, a field in a slab, charge in r²SCAN's bands or a semimetal's gap on the k-mesh. They aren't statistical, and leave out the method's own error."}, "search": ["the learned potential PET-MAD, with D3's dispersion, relaxed 32 placings, and has a work of separation of 1.05 J/m² for this one", "Sr₄P₂O ends, before relaxing and in one cell of its face, in Sr, P at 0.6 Å, Sr₂O at 2.8 Å", "La ends, before relaxing and in one cell of its face, in La, La at 3.0 Å"], "other_endings": [], "bonding": "shortest distance across 2.93 Å (La–P, the film's atom first); contacts within 1.17 times their covalent radii and 0.7 Å of both atoms' shortest: La–P 4.3 per nm² at 2.93–3.05 Å, La–Sr 3.5 per nm² at 3.65–3.72 Å", "structure": {"cell_A": [[4.796, 4.796, 0.0], [-14.388, 9.592, 0.0], [0.0, 0.0, 46.08]], "symbols": "Sr P Sr Sr O P Sr Sr P Sr Sr O P Sr Sr P Sr Sr O P Sr Sr P Sr Sr O P Sr Sr P Sr Sr O P Sr Sr P Sr Sr O P Sr Sr P Sr Sr O P Sr Sr P Sr Sr O P Sr Sr P Sr Sr O P Sr Sr P Sr Sr O P Sr Sr P Sr Sr O P Sr Sr P Sr Sr O P Sr Sr P Sr Sr O P Sr Sr P Sr Sr O P Sr Sr P Sr Sr O P Sr La La La La La La La La La La La La La La La La La La La La La La La La La La La La La La La La La La La La", "substrate_atoms": 105, "positions_from_the_learned_potential_A": [[-9.59, 9.6, 6.54], [-7.2, 11.98, 7.11], [-7.2, 9.59, 9.25], [-9.6, 11.99, 9.26], [-9.59, 9.59, 9.14], [-7.19, 11.99, 11.46], [-9.59, 9.59, 12.1], [-7.19, 11.99, 14.49], [-9.59, 9.59, 15.13], [-9.59, 11.99, 17.28], [-7.19, 9.59, 17.28], [-7.19, 11.99, 17.28], [-9.59, 9.59, 19.44], [-7.19, 11.99, 20.07], [-9.59, 9.59, 22.47], [-7.19, 11.99, 23.1], [-7.2, 9.57, 25.44], [-9.58, 12.0, 25.19], [-9.61, 9.61, 25.47], [-7.31, 12.07, 27.44], [-9.84, 9.9, 28.06], [-4.79, 4.81, 6.54], [-2.4, 7.19, 7.11], [-2.4, 4.8, 9.25], [-4.8, 7.19, 9.26], [-4.8, 4.79, 9.14], [-2.4, 7.19, 11.46], [-4.8, 4.8, 12.1], [-2.4, 7.19, 14.49], [-4.8, 4.8, 15.13], [-4.8, 7.19, 17.28], [-2.4, 4.8, 17.28], [-2.4, 7.19, 17.28], [-4.8, 4.8, 19.44], [-2.4, 7.19, 20.07], [-4.8, 4.8, 22.47], [-2.4, 7.19, 23.1], [-2.39, 4.78, 25.31], [-4.77, 7.18, 25.22], [-4.79, 4.79, 25.32], [-2.33, 7.13, 27.43], [-4.87, 4.75, 27.97], [-4.79, 9.6, 6.54], [-7.2, 7.19, 7.11], [-2.4, 9.59, 9.25], [-9.6, 7.19, 9.26], [-4.8, 9.59, 9.14], [-7.19, 7.19, 11.46], [-4.8, 9.59, 12.1], [-7.19, 7.19, 14.49], [-4.8, 9.59, 15.13], [-9.59, 7.19, 17.28], [-7.19, 4.8, 17.28], [-7.19, 7.19, 17.28], [-4.8, 9.59, 19.44], [-7.19, 7.19, 20.07], [-4.8, 9.59, 22.47], [-7.19, 7.19, 23.1], [-7.19, 4.82, 25.19], [-9.62, 7.2, 25.45], [-4.78, 9.57, 25.47], [-7.11, 7.08, 27.44], [-4.49, 9.34, 28.06], [0.0, 0.01, 6.54], [2.39, 2.39, 7.11], [-11.99, 9.59, 9.25], [-0.0, 2.4, 9.26], [-9.59, 14.39, 9.14], [2.4, 2.4, 11.46], [0.0, 0.0, 12.1], [2.4, 2.4, 14.49], [4.8, 4.8, 15.13], [0.0, 2.4, 17.28], [-11.99, 9.59, 17.28], [2.4, 2.4, 17.28], [0.0, 0.0, 19.44], [2.4, 2.4, 20.07], [0.0, 0.0, 22.47], [2.4, 2.4, 23.1], [-12.0, 9.61, 25.22], [-0.02, 2.41, 25.31], [4.79, 4.8, 25.32], [2.34, 2.47, 27.43], [-9.65, 14.32, 27.97], [0.0, 4.81, 6.54], [-2.4, 2.39, 7.11], [2.4, 4.8, 9.25], [-0.0, 7.19, 9.26], [-0.0, 4.79, 9.14], [-2.4, 2.4, 11.46], [0.0, 4.8, 12.1], [-2.4, 2.4, 14.49], [-0.0, 4.8, 15.13], [0.0, 7.19, 17.28], [2.4, 4.8, 17.28], [-2.4, 2.4, 17.28], [0.0, 4.8, 19.44], [-2.4, 2.4, 20.07], [0.0, 4.8, 22.47], [-2.4, 2.4, 23.1], [2.39, 4.8, 25.2], [-0.01, 7.19, 25.2], [0.01, 4.8, 25.34], [-2.43, 2.37, 27.43], [0.14, 4.94, 27.99], [-12.64, 10.83, 39.54], [-9.41, 14.03, 36.82], [-0.38, 1.89, 33.72], [-9.65, 13.88, 31.7], [-0.91, 3.9, 39.54], [-2.48, 2.31, 36.82], [-2.87, 4.41, 33.72], [-2.18, 2.61, 30.39], [2.82, 4.97, 39.54], [1.25, 3.38, 36.82], [0.78, 5.56, 32.85], [1.86, 2.55, 30.42], [-3.58, 6.57, 39.54], [-5.14, 4.97, 36.82], [-5.73, 7.07, 33.9], [-5.29, 4.72, 31.7], [0.15, 7.63, 39.54], [-1.41, 6.04, 36.82], [-1.9, 8.06, 34.0], [-2.23, 6.67, 30.43], [-6.24, 9.23, 39.54], [-7.81, 7.64, 36.82], [-7.77, 9.88, 33.72], [-7.48, 7.48, 30.32], [-7.31, 5.5, 39.54], [-4.08, 8.71, 36.82], [-9.29, 6.61, 33.7], [-4.38, 8.91, 31.84], [-8.91, 11.9, 39.54], [-10.47, 10.3, 36.82], [-11.13, 12.48, 34.01], [-10.25, 10.01, 31.84], [-9.97, 8.17, 39.54], [-6.74, 11.37, 36.82], [-12.11, 8.64, 33.89], [-6.89, 11.71, 30.31]], "relaxed_positions_A": [[-9.59, 9.6, 6.54], [-7.2, 11.98, 7.11], [-7.2, 9.59, 9.25], [-9.6, 11.99, 9.26], [-9.59, 9.59, 9.14], [-7.19, 11.99, 11.46], [-9.59, 9.59, 12.1], [-7.19, 11.99, 14.49], [-9.59, 9.59, 15.13], [-9.59, 11.99, 17.28], [-7.19, 9.59, 17.28], [-7.19, 11.99, 17.28], [-9.59, 9.59, 19.44], [-7.19, 11.99, 20.07], [-9.59, 9.59, 22.47], [-7.19, 11.99, 23.1], [-7.2, 9.56, 25.42], [-9.57, 11.99, 25.17], [-9.61, 9.6, 25.35], [-7.29, 12.05, 27.4], [-9.9, 9.89, 28.06], [-4.79, 4.81, 6.54], [-2.4, 7.19, 7.11], [-2.4, 4.8, 9.25], [-4.8, 7.19, 9.26], [-4.8, 4.79, 9.14], [-2.4, 7.19, 11.46], [-4.8, 4.8, 12.1], [-2.4, 7.19, 14.49], [-4.8, 4.8, 15.13], [-4.8, 7.19, 17.28], [-2.4, 4.8, 17.28], [-2.4, 7.19, 17.28], [-4.8, 4.8, 19.44], [-2.4, 7.19, 20.07], [-4.8, 4.8, 22.47], [-2.4, 7.19, 23.1], [-2.4, 4.78, 25.3], [-4.78, 7.18, 25.19], [-4.8, 4.79, 25.2], [-2.31, 7.12, 27.41], [-4.92, 4.81, 28.02], [-4.79, 9.6, 6.54], [-7.2, 7.19, 7.11], [-2.4, 9.59, 9.25], [-9.6, 7.19, 9.26], [-4.8, 9.59, 9.14], [-7.19, 7.19, 11.46], [-4.8, 9.59, 12.1], [-7.19, 7.19, 14.49], [-4.8, 9.59, 15.13], [-9.59, 7.19, 17.28], [-7.19, 4.8, 17.28], [-7.19, 7.19, 17.28], [-4.8, 9.59, 19.44], [-7.19, 7.19, 20.07], [-4.8, 9.59, 22.47], [-7.19, 7.19, 23.1], [-7.19, 4.82, 25.18], [-9.63, 7.19, 25.42], [-4.79, 9.57, 25.34], [-7.13, 7.1, 27.4], [-4.5, 9.27, 28.06], [0.0, 0.01, 6.54], [2.39, 2.39, 7.11], [-11.99, 9.59, 9.25], [-0.0, 2.4, 9.26], [-9.59, 14.39, 9.14], [2.4, 2.4, 11.46], [0.0, 0.0, 12.1], [2.4, 2.4, 14.49], [4.8, 4.8, 15.13], [0.0, 2.4, 17.28], [-11.99, 9.59, 17.28], [2.4, 2.4, 17.28], [0.0, 0.0, 19.44], [2.4, 2.4, 20.07], [0.0, 0.0, 22.47], [2.4, 2.4, 23.1], [-12.0, 9.61, 25.2], [-0.02, 2.4, 25.3], [4.79, 4.8, 25.2], [2.32, 2.49, 27.41], [-9.59, 14.26, 28.02], [0.0, 4.81, 6.54], [-2.4, 2.39, 7.11], [2.4, 4.8, 9.25], [-0.0, 7.19, 9.26], [-0.0, 4.79, 9.14], [-2.4, 2.4, 11.46], [0.0, 4.8, 12.1], [-2.4, 2.4, 14.49], [0.0, 4.8, 15.13], [0.0, 7.19, 17.28], [2.4, 4.8, 17.28], [-2.4, 2.4, 17.28], [0.0, 4.8, 19.44], [-2.4, 2.4, 20.07], [0.0, 4.8, 22.47], [-2.4, 2.4, 23.1], [2.41, 4.79, 25.2], [-0.01, 7.2, 25.2], [0.01, 4.8, 25.23], [-2.4, 2.39, 27.41], [0.14, 4.93, 27.93], [-12.58, 10.84, 39.72], [-9.35, 14.04, 37.0], [-0.24, 1.94, 33.97], [-9.58, 13.85, 31.65], [-0.86, 3.91, 39.72], [-2.43, 2.32, 37.0], [-2.84, 4.54, 33.98], [-2.27, 2.52, 30.34], [2.87, 4.98, 39.72], [1.3, 3.39, 37.0], [0.83, 5.63, 33.29], [1.8, 2.65, 30.41], [-3.52, 6.58, 39.72], [-5.09, 4.99, 37.0], [-5.63, 7.28, 34.14], [-5.33, 4.8, 31.66], [0.21, 7.64, 39.72], [-1.36, 6.05, 37.0], [-1.81, 8.13, 34.12], [-2.13, 6.6, 30.41], [-6.19, 9.24, 39.72], [-7.75, 7.65, 37.0], [-7.96, 10.0, 33.94], [-7.52, 7.42, 30.29], [-7.25, 5.51, 39.72], [-4.02, 8.72, 37.0], [-9.17, 6.42, 33.92], [-4.45, 8.81, 31.74], [-8.85, 11.91, 39.72], [-10.42, 10.31, 37.0], [-11.03, 12.58, 34.13], [-10.35, 9.95, 31.75], [-9.92, 8.18, 39.72], [-6.69, 11.38, 37.0], [-11.9, 8.74, 34.13], [-6.95, 11.67, 30.29]], "largest_force_eV_per_A": 0.089}, "notes_on_the_results": {"warnings": ["The Fermi level has reached r²SCAN's own conduction band, whose carriers hold it back, so the barriers are less sure. The edges are read just behind the relaxed atoms.", "In the joined cell, through much of the slab of La, some distances between neighbours have changed by about 0.3 Å beyond any strain, so it may no longer have the structure that is named.", "Relaxation hadn't settled in the joined cell (0.09 eV/Å)."]}, "run_times": ["structure search with the learned potential PET-MAD and D3 (141 atoms): 140 s on 16 vCPUs (Intel Xeon).", "r²SCAN+rVV10 potentials and edges of a bulk crystal in our DFT code (7 atoms): 6 s on 16 vCPUs (AMD EPYC).", "HSE06 band edges of a bulk crystal in our DFT code (7 atoms): 9 s on 16 vCPUs (AMD EPYC).", "r²SCAN+rVV10 relaxation of a slab in our DFT code, 4 runs (36 to 141 atoms): 400 to 7,232 s each on 16 vCPUs (AMD EPYC, Intel Xeon).", "r²SCAN+rVV10 single point of a slab in our DFT code, 2 runs (36 to 141 atoms): 117 to 3,395 s each on 16 vCPUs (AMD EPYC, Intel Xeon).", "r²SCAN+rVV10 relaxation of a slab in our DFT code (105 atoms): 220 s on 16 vCPUs (AMD EPYC).", "r²SCAN+rVV10 single point of a slab in our DFT code (105 atoms): 178 s on 16 vCPUs (Intel Xeon)."]}